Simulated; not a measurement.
{"formula": "Sr3Pt2O6", "space_group": "C2/c", "property": "phonon spectrum", "method": {"name": "harmonic phonons by finite displacements in r²SCAN", "program": "The DFT code for the forces and phonopy 4.13 for the interpolation, with our own scripts for the force constants and sums", "known_error": "In our tests of r²SCAN on insulators without moments, the highest optical frequency at Γ, without any longitudinal shift, was typically 1.3% from the measured one (91 crystals) and the entropy at 298 K 1.2% (62), with nine in ten within about 6 and 4%, but one soft polar mode was 30% too low."}, "notes": ["The force constants are from frozen waves at 6 distinct wavevectors, on a superlattice that is at least 13 Å across.", "The LO–TO splitting is from Born charges and ε∞ found by perturbation theory with r²SCAN.", "The optical frequencies at Γ are without the shift of the longitudinal modes.", "The sums over the modes are given whether or not the crystal survives to each temperature, and leave out anharmonicity and thermal expansion.", "An instability between the calculated wavevectors could be missed, as could a weak one to a uniform strain.", "The Debye temperature is that of a Debye spectrum with the same mean frequency, and can lie far from the usual one, which rests on the sound waves.", "The dispersion's lines are in the reciprocal axes of the conventional cell, and run from Γ up to the wave that doubles the primitive cell. A point with * is interpolated, which is least sure for the lowest branches, and can make a real mode imaginary. At ζ = 0 the longitudinal modes have their shift for that direction.", "Wavevectors q are in the reciprocal axes of the conventional cell.", "The values leave out spin–orbit coupling.", "The remaining notes are on the crystal's structure and ground state.", "In our tests on compounds of Rh, Ir, Pd, Pt or Au with oxygen or a halogen, the gap in r²SCAN was typically 30 to 50% narrower than HSE06's, which may itself be too wide."], "structure": {"cell": {"a": 9.511, "b": 9.869, "c": 6.77, "beta": 90.96}, "sites": [["Sr", "4e", 0, 0.5913, 0.25], ["Sr", "8f", 0.1826, 0.075, 0.6258], ["Pt", "4c", 0.25, 0.25, 0], ["Pt", "4e", 0, 0.1804, 0.25], ["O", "8f", 0.054, 0.1737, 0.9585], ["O", "8f", 0.1574, 0.4324, 0.0636], ["O", "8f", 0.2148, 0.1849, 0.28]], "relaxed_in": "r²SCAN", "starting_structure": "a guess, made by putting other elements into another crystal's structure, and relaxing or resizing it with learned potentials"}, "values": {"has_imaginary_modes": false, "highest_frequency_cm-1": 635, "optical_frequencies_at_gamma_cm-1": [74, 93, 95, 98, 102, 107, 110, 113, 118, 119, 120, 124, 124, 132, 136, 137, 141, 155, 163, 164, 170, 173, 175, 178, 181, 191, 202, 238, 239, 249, 270, 275, 319, 319, 322, 327, 339, 340, 353, 367, 369, 374, 396, 444, 472, 474, 475, 481, 496, 496, 519, 537, 540, 541, 550, 554, 555, 557, 569, 584, 584, 603, 617], "highest_longitudinal_frequency_at_gamma_cm-1": 634, "frequencies_at_zone_boundary_cm-1": {"q = (1/2, 1/2, 0)": [46, 59, 63, 65, 87, 93, 96, 105, 108, 111, 114, 118, 122, 122, 128, 129, 133, 135, 144, 145, 147, 147, 149, 170, 178, 180, 187, 189, 203, 207, 222, 228, 256, 264, 298, 305, 312, 323, 328, 337, 350, 354, 366, 374, 383, 390, 448, 450, 474, 474, 503, 506, 508, 525, 527, 537, 554, 557, 558, 560, 573, 576, 582, 598, 614, 616], "q = (1/2, 1/2, 1/2)": [55, 67, 81, 83, 86, 89, 93, 96, 102, 108, 111, 118, 120, 127, 127, 134, 136, 142, 145, 149, 151, 151, 161, 166, 172, 173, 179, 179, 201, 203, 224, 237, 249, 269, 284, 312, 315, 322, 348, 350, 350, 353, 360, 367, 378, 384, 454, 470, 482, 485, 503, 505, 509, 519, 534, 539, 549, 549, 559, 561, 568, 583, 584, 600, 607, 616], "q = (0, 0, 1/2)": [59, 59, 72, 72, 91, 91, 99, 99, 106, 106, 114, 114, 118, 118, 128, 128, 134, 134, 140, 140, 149, 149, 164, 164, 178, 178, 187, 187, 207, 207, 222, 222, 258, 258, 304, 304, 320, 320, 342, 342, 352, 352, 361, 361, 389, 389, 451, 451, 487, 487, 500, 500, 526, 526, 533, 533, 548, 548, 563, 563, 572, 572, 591, 591, 611, 611], "q = (1, 0, 0)": [61, 67, 73, 77, 82, 91, 94, 102, 106, 111, 114, 115, 115, 121, 125, 131, 131, 142, 146, 149, 151, 163, 164, 171, 171, 178, 179, 188, 189, 193, 226, 233, 247, 284, 285, 298, 317, 319, 335, 344, 348, 350, 361, 376, 381, 391, 443, 472, 485, 487, 488, 496, 498, 529, 532, 544, 550, 552, 554, 561, 569, 571, 585, 599, 605, 620], "q = (1, 0, 1/2)": [84, 84, 87, 87, 96, 96, 99, 99, 105, 105, 110, 110, 122, 122, 127, 127, 130, 130, 143, 143, 158, 158, 160, 160, 166, 166, 186, 186, 202, 202, 224, 224, 259, 259, 298, 298, 320, 320, 339, 339, 357, 357, 363, 363, 380, 380, 454, 454, 491, 491, 512, 512, 524, 524, 532, 532, 546, 546, 563, 563, 577, 577, 585, 585, 613, 613]}, "dispersion_cm-1": {"(ζ, 0, 0)": {"ζ = 0": [0, 0, 0, 74, 95, 95, 98, 105, 107, 110, 116, 118, 119, 120, 124, 132, 136, 136, 137, 141, 155, 163, 164, 173, 175, 175, 178, 187, 191, 202, 238, 239, 252, 270, 275, 319, 320, 322, 327, 339, 344, 353, 367, 369, 384, 396, 444, 473, 474, 479, 481, 496, 512, 519, 537, 541, 542, 554, 555, 557, 569, 584, 584, 603, 617, 630], "ζ = 1/2*": [41, 48, 70, 72, 87, 90, 98, 103, 104, 113, 117, 118, 119, 125, 126, 132, 134, 134, 139, 139, 146, 154, 156, 168, 173, 180, 186, 194, 204, 206, 223, 227, 256, 264, 298, 303, 314, 327, 331, 332, 354, 360, 361, 363, 389, 390, 451, 452, 478, 482, 489, 492, 522, 524, 528, 534, 551, 556, 560, 560, 573, 576, 580, 596, 611, 631], "ζ = 1": [61, 67, 73, 77, 82, 91, 94, 102, 106, 111, 114, 115, 115, 121, 125, 131, 131, 142, 146, 149, 151, 163, 164, 171, 171, 178, 179, 188, 189, 193, 226, 233, 247, 284, 285, 298, 317, 319, 335, 344, 348, 350, 361, 376, 381, 391, 443, 472, 485, 487, 488, 496, 498, 529, 532, 544, 550, 552, 554, 561, 569, 571, 585, 599, 605, 620]}, "(0, ζ, 0)": {"ζ = 0": [0, 0, 0, 74, 93, 95, 98, 102, 107, 110, 113, 118, 119, 123, 124, 127, 132, 136, 137, 155, 163, 164, 166, 170, 173, 178, 181, 184, 191, 213, 238, 239, 249, 270, 275, 319, 319, 322, 327, 340, 343, 353, 367, 371, 374, 403, 444, 472, 474, 475, 496, 496, 505, 535, 540, 540, 541, 550, 555, 557, 569, 574, 584, 603, 604, 617], "ζ = 1/2*": [36, 44, 70, 72, 84, 91, 95, 102, 104, 106, 115, 116, 119, 122, 124, 130, 133, 139, 146, 150, 156, 158, 168, 171, 173, 179, 181, 182, 191, 203, 234, 234, 248, 277, 279, 304, 320, 327, 329, 337, 344, 356, 359, 376, 384, 395, 441, 468, 473, 488, 489, 501, 507, 526, 533, 540, 549, 550, 556, 560, 565, 576, 585, 603, 606, 618], "ζ = 1": [61, 67, 73, 77, 82, 91, 94, 102, 106, 111, 114, 115, 115, 121, 125, 131, 131, 142, 146, 149, 151, 163, 164, 171, 171, 178, 179, 188, 189, 193, 226, 233, 247, 284, 285, 298, 317, 319, 335, 344, 348, 350, 361, 376, 381, 391, 443, 472, 485, 487, 488, 496, 498, 529, 532, 544, 550, 552, 554, 561, 569, 571, 585, 599, 605, 620]}, "(0, 0, ζ)": {"ζ = 0": [0, 0, 0, 74, 94, 95, 98, 104, 107, 110, 114, 118, 119, 120, 124, 128, 136, 137, 139, 141, 155, 163, 164, 173, 175, 178, 180, 191, 191, 202, 238, 239, 251, 270, 275, 319, 319, 322, 327, 339, 353, 354, 367, 369, 378, 396, 444, 474, 474, 475, 481, 496, 519, 530, 537, 541, 548, 554, 555, 557, 569, 584, 584, 602, 603, 617], "ζ = 1/4*": [31, 34, 59, 84, 87, 93, 96, 103, 104, 107, 110, 117, 117, 125, 125, 132, 134, 134, 141, 143, 148, 158, 162, 172, 177, 179, 179, 192, 197, 208, 225, 241, 246, 266, 288, 315, 321, 322, 331, 342, 351, 355, 362, 367, 382, 394, 446, 464, 475, 482, 493, 500, 523, 526, 534, 534, 550, 551, 559, 566, 567, 578, 587, 597, 607, 615], "ζ = 1/2": [59, 59, 72, 72, 91, 91, 99, 99, 106, 106, 114, 114, 118, 118, 128, 128, 134, 134, 140, 140, 149, 149, 164, 164, 178, 178, 187, 187, 207, 207, 222, 222, 258, 258, 304, 304, 320, 320, 342, 342, 352, 352, 361, 361, 389, 389, 451, 451, 487, 487, 500, 500, 526, 526, 533, 533, 548, 548, 563, 563, 572, 572, 591, 591, 611, 611]}}, "density_of_states": {"bin_width_cm-1": 40, "percent_of_modes": [1, 5, 14, 15, 9, 5, 3, 4, 8, 6, 0, 4, 7, 9, 7, 4]}, "mean_frequency_cm-1": 299, "mean_frequency_by_element_cm-1": {"Sr": 139, "Pt": 174, "O": 421}, "debye_temperature_of_the_mean_frequency_K": 574, "widest_gap_cm-1": 38, "branch_groups": [{"branches": 46, "range_cm-1": [0, 403], "kinetic_energy_percent": {"Sr": 39, "O": 37, "Pt": 24}}, {"branches": 20, "range_cm-1": [441, 635], "kinetic_energy_percent": {"O": 94}}], "zero_point_energy_meV_per_atom": 55.7, "vibrational_free_energy_meV_per_atom": {"50 K": 55, "100 K": 53, "200 K": 41, "298 K": 20, "600 K": -81, "1000 K": -272}, "vibrational_entropy_J_per_K_mol_atoms": {"50 K": 2.0, "100 K": 7.0, "200 K": 16.3, "298 K": 23.8, "600 K": 39.4, "1000 K": 51.7}, "isochoric_heat_capacity_J_per_K_mol_atoms": {"50 K": 4.4, "100 K": 10.1, "200 K": 16.9, "298 K": 20.4, "600 K": 23.6, "1000 K": 24.4}, "isochoric_specific_heat_at_298_K_J_per_g_K": 0.299, "mean_on_site_force_constant_N_per_m": {"Sr": 113, "Pt": 533, "O": 186}, "rms_displacement_along_one_axis_at_298_K_Å": {"Sr": 0.081, "Pt": 0.063, "O": 0.085}, "rms_displacement_along_one_axis_at_0_K_Å": {"Sr": 0.04, "Pt": 0.027, "O": 0.056}, "rms_displacement_by_axis_at_298_K_Å": {"Sr": {"a": 0.081, "b": 0.084, "c": 0.079}, "Pt": {"a": 0.062, "b": 0.066, "c": 0.06}, "O": {"a": 0.082, "b": 0.094, "c": 0.078}}}, "ground_state": {"method": "r²SCAN", "program": "dft", "energy_above_hull_meV_per_atom": 0, "magnetic_order": "none"}, "notes_on_the_results": {"notes": ["The zone's boundary is listed only where a wave doubles the cell. The softest mode there has 56% of its kinetic energy on Pt, 33% on Sr and 11% on O."]}, "run_times": {"this_property": ["r²SCAN single point, 161 runs: from 9 s (22 atoms, 96 k-points) to 2.2 min (44 atoms, 48 k-points) on 16 vCPUs, summing to 1.7 h.", "r²SCAN DFPT permittivity and Born charges with their ground state (22 atoms, 48 k-points, further k-points of its own for the field's response): 12 s on 16 vCPUs (AMD EPYC).", "phonopy, phonon spectrum and thermal properties from given force constants (22 atoms): 6 s on 4 vCPUs (AMD EPYC).", "phonopy, phonon density of states from given force constants (22 atoms): 3 s on 4 vCPUs (AMD EPYC).", "phonopy, phonon dispersion from given force constants (22 atoms): 2 s on 4 vCPUs (AMD EPYC).", "Together these used 27 vCPU-hours."]}}